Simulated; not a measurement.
{"formula": "TlYTe2O8", "space_group": "C2/c", "property": "Bader charges", "method": {"name": "r²SCAN, with Bader's analysis of the density", "program": "our DFT code", "known_error": "In our tests on over 100 crystals, our DFT code's and VASP's mean charges of an element differed by 0.01 e in the median, and by about 0.3 e at most, in perchlorates, where our DFT code's match a calculation with all the electrons."}, "notes": ["A Bader charge is not an oxidation state: in a salt it's usually smaller, and in an alloy it also counts how the atoms share the space.", "Our own script averages the atoms' charges, and gives any maximum of the density on a bond between two like atoms of a non-metal or metalloid to those atoms.", "The values leave out spin–orbit coupling.", "The remaining notes are on the crystal's structure and ground state.", "The gap in r²SCAN is typically 20 to 30% too narrow, by our tests."], "structure": {"cell": {"a": 10.619, "b": 10.744, "c": 7.252, "beta": 129.3}, "sites": [["Tl", "4e", 0, 0.1991, 0.25], ["Y", "4e", 0, 0.7859, 0.25], ["Te", "8f", 0.1918, 0.4887, 0.6987], ["O", "8f", 0.0224, 0.3919, 0.9673], ["O", "8f", 0.1268, 0.0825, 0.6849], ["O", "8f", 0.182, 0.4288, 0.4325], ["O", "8f", 0.224, 0.1609, 0.1362]], "relaxed_in": "r²SCAN", "starting_structure": "a guess, made by putting other elements into another crystal's structure, and relaxing or resizing it with learned potentials"}, "values": {"mean_charges_e": {"Tl": 0.81, "Y": 2.33, "Te": 3.42, "O": -1.25}, "mean_basin_volumes_Å3": {"Tl": 24.9, "Y": 12.4, "Te": 8.8, "O": 13.1}}, "ground_state": {"method": "r²SCAN", "program": "our DFT code", "energy_above_hull_meV_per_atom": 3, "magnetic_order": "none"}, "run_times": {"this_property": ["Our DFT code, r²SCAN single point with Bader charges (24 atoms, 5×5×5 k-mesh): 27 s on 16 vCPUs (Intel Xeon)."]}}